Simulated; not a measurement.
{"title": "Ordered monolayers of R–NH₂ (R = phenyl) on bare hexagonal La₂O₃(0001)", "method": "Plane-wave PAW DFT in VASP 6.6.1, at 0 K with no vibrations. rev-vdW-DF2 relaxed the structures, and r²SCAN+rVV10, optB88-vdW and BEEF-vdW are single points on those. The three vdW-DFs use VASP's recommended PAW datasets at 500 eV, and r²SCAN+rVV10 harder ones at 600 eV. The single points have real-space projectors, a dipole correction and on a metal a finer mesh of k-points than the relaxations. Smearing is Gaussian, of 0.15 eV on a metal and otherwise 0.03, and energies are extrapolated to none. At each density, rigid molecules with extended chains were packed from random starts, the learned potential PET-MAD-S with D3 relaxed and varied the best of those, and DFT relaxed the lowest few. The free molecule is the lowest of up to four conformers, with its chain extended. A second search on the potential began from the lowest arrangements of the heads and their protons that it had found with ethyl tails.", "known_errors": "This kind of calculation missed our marks against measured monolayers, each of which was compared at its measured density, or else at the one with the lowest energy per molecule. For 33 layers the change of work function was off by 0.5 to 0.6 eV (69 to 87%, by the functional), mostly too negative, which is about as poor as guessing one value. Only 8 of those were measured from a clean face, and there rev-vdW-DF2 was off by 0.4 eV (56%). The tilts of 22 were off by 23° (109%), mostly too large. The thicknesses of 13 were off by 18%, and the densities of 18 by 19%, both mostly too small. The energies are unchecked. A second, harder search of 55 random layers found a packing over 0.1 eV lower for 3 of them, by up to 0.3 eV (16%). It moved their changes of work function, which depend strongly on the packing, by about 0.14 eV (12%) on average, and by up to 1.6 eV. Finer k-points moved 16 layers' energies by at most 0.02 eV (0.3% on average). The layer is a perfect crystal with at most three molecules in its cell, on a flat face. So small a cell can space the heads unevenly, which overstates a layer's crowding. A real layer has disordered chains, domains and pinholes, and may rebuild the face, as thiolates do on Cu, Ag and Au by binding adatoms. The search started from the stated form of the head, with acidic protons free to move, so another form may be lower. No barrier to forming the layer, or to its falling apart, was calculated. The energies leave out the entropy that a gas loses on binding, and any solvent, so they don't by themselves say which density forms. ", "face": {"name": "bare hexagonal La₂O₃(0001)", "made": "The slab was cut from the bulk crystal, with 2 layers of five planes, of which the lowest is held. Its back is bare and relaxed. It keeps the lattice constants of r²SCAN+rVV10, and was relaxed again in each layer's own cell."}, "molecule": {"formula": "C₆H₇N", "smiles": "Nc1ccccc1", "R": "phenyl"}, "equation": "R–NH₂ → RNH₂*", "notation": "* marks what is on the face, and a negative energy is downhill from the clean face and the gas. A tilt is from the face's normal, and the thickness runs from the clean face's highest atom to each molecule's highest, both other than H, and is averaged over the cell's molecules. The change of work function is that of the vacuum level over the face, against that under the slab. It leaves out band bending.", "layers": [{"molecules_per_nm²": 4.99, "area_per_molecule_Å²": 20.0, "molecules_in_the_cell": 2, "k_points": "3×3", "energy_of_the_equation_per_molecule_eV": {"rev-vdW-DF2": -0.81, "r²SCAN+rVV10": -0.9, "optB88-vdW": -1.01, "BEEF-vdW": -0.45}, "energy_per_area_in_rev-vdW-DF2_eV_per_nm²": -4.0, "change_of_work_function_eV": {"rev-vdW-DF2": -0.39, "r²SCAN+rVV10": -0.34, "optB88-vdW": -0.39, "BEEF-vdW": -0.36}, "tilt_of_each_tail_degrees": [47, 14], "thickness_Å": 5.9, "each_molecule's_bonds_to_the_face_Å": ["N–La 2.82", "N–La 2.97"], "packings_relaxed_with_the_potential": 240, "DFT's_other_packings_above_it_eV_per_molecule": [0.09, 0.14, 0.14]}, {"molecules_per_nm²": 3.74, "area_per_molecule_Å²": 26.7, "molecules_in_the_cell": 2, "k_points": "2×3", "energy_of_the_equation_per_molecule_eV": {"rev-vdW-DF2": -0.99, "r²SCAN+rVV10": -1.09, "optB88-vdW": -1.19, "BEEF-vdW": -0.73}, "energy_per_area_in_rev-vdW-DF2_eV_per_nm²": -3.7, "change_of_work_function_eV": {"rev-vdW-DF2": -0.52, "r²SCAN+rVV10": -0.49, "optB88-vdW": -0.53, "BEEF-vdW": -0.51}, "tilt_of_each_tail_degrees": [42, 58], "thickness_Å": 5.2, "each_molecule's_bonds_to_the_face_Å": ["N–La 2.83", "N–La 2.91"], "packings_relaxed_with_the_potential": 239, "DFT's_other_packings_above_it_eV_per_molecule": [0.0, 0.03]}, {"molecules_per_nm²": 2.99, "area_per_molecule_Å²": 33.4, "molecules_in_the_cell": 2, "k_points": "2×3", "energy_of_the_equation_per_molecule_eV": {"rev-vdW-DF2": -1.0, "r²SCAN+rVV10": -1.1, "optB88-vdW": -1.2, "BEEF-vdW": -0.76}, "energy_per_area_in_rev-vdW-DF2_eV_per_nm²": -3.0, "change_of_work_function_eV": {"rev-vdW-DF2": -0.49, "r²SCAN+rVV10": -0.46, "optB88-vdW": -0.49, "BEEF-vdW": -0.48}, "tilt_of_each_tail_degrees": [64, 59], "thickness_Å": 4.4, "each_molecule's_bonds_to_the_face_Å": ["N–La 2.76", "N–La 2.91"], "packings_relaxed_with_the_potential": 240, "DFT's_other_packings_above_it_eV_per_molecule": [0.0, 0.03, 0.03, 0.05, 0.06]}], "between_the_densities": {"molecules_per_nm²_with_the_lowest_energy_per_molecule": {"rev-vdW-DF2": 2.99, "r²SCAN+rVV10": 2.99, "optB88-vdW": 2.99, "BEEF-vdW": 2.99}, "one_density_is_within_0.05_eV_of_the_lowest_in_every_method": true, "energy_of_each_added_molecule_eV": {"from 2.99 to 3.74 per nm²": {"rev-vdW-DF2": -1.0, "r²SCAN+rVV10": -1.1, "optB88-vdW": -1.2, "BEEF-vdW": -0.6}, "from 3.74 to 4.99 per nm²": {"rev-vdW-DF2": -0.2, "r²SCAN+rVV10": -0.3, "optB88-vdW": -0.5, "BEEF-vdW": 0.4}}, "note": "An added molecule's energy is a small difference between two layers, which magnifies their errors several times."}, "structure_of_one_layer": {"molecules_per_nm²": 4.99, "cell_Å": [[-5.893, -3.402, 0.0], [0.0, -6.805, 0.0], [0.0, 0.0, 36.0]], "atoms_Å": ["O -1.97 -5.67 1.00 held", "La -3.93 -4.54 1.60 held", "O -3.93 -6.80 3.11 held", "La -1.97 -5.67 4.59 held", "O -3.93 -4.54 5.24 held", "O -1.98 -5.66 7.03", "La -3.93 -4.52 7.70", "O -3.90 -6.87 9.19", "La -1.96 -5.65 10.70", "O -3.96 -4.55 11.22", "O -0.00 -2.27 1.00 held", "La -1.97 -1.14 1.60 held", "O -1.97 -3.40 3.11 held", "La -0.00 -2.27 4.59 held", "O -1.97 -1.14 5.24 held", "O 0.01 -2.27 7.06", "La -1.98 -1.13 7.69", "O -1.96 -3.39 9.18", "La -0.01 -2.27 10.59", "O -1.91 -1.17 11.37", "O -3.93 -2.27 1.00 held", "La -0.00 -4.54 1.60 held", "O -0.00 -6.80 3.11 held", "La -3.93 -2.27 4.59 held", "O -0.00 -4.54 5.24 held", "O -3.93 -2.28 7.02", "La -0.00 -4.56 7.69", "O -0.04 0.02 9.16", "La -3.93 -2.23 10.76", "O -0.01 -4.51 11.30", "N -1.94 -6.10 13.48", "C -2.97 -6.19 14.45", "C -2.75 -5.86 15.80", "C -3.75 -6.05 16.75", "C -5.00 -6.55 16.37", "C -5.24 -6.83 15.02", "C -4.24 -6.65 14.07", "H -1.05 -5.79 13.88", "H -1.82 -7.00 12.98", "H -1.77 -5.48 16.10", "H -3.55 -5.81 17.79", "H -5.78 -6.71 17.12", "H -6.22 -7.21 14.71", "H -4.44 -6.92 13.03", "N -3.38 -3.00 13.57", "C -3.70 -2.94 14.94", "C -2.78 -2.43 15.88", "C -3.11 -2.38 17.23", "C -4.35 -2.82 17.68", "C -5.27 -3.32 16.75", "C -4.95 -3.37 15.40", "H -2.39 -2.82 13.40", "H -3.65 -3.88 13.11", "H -1.80 -2.09 15.54", "H -2.38 -1.98 17.94", "H -4.61 -2.79 18.74", "H -6.24 -3.70 17.09", "H -5.65 -3.83 14.69"]}, "run_times": ["rev-vdW-DF2 relaxation of a molecule in VASP, with the learned potential PET-MAD-S choosing the steps (14 atoms): 173 s on 32 vCPUs (AMD EPYC).", "single points of a molecule in VASP, in rev-vdW-DF2, optB88-vdW, BEEF-vdW (14 atoms): 214 s on 32 vCPUs (AMD EPYC).", "single points of a molecule in VASP, in r²SCAN+rVV10 (14 atoms): 139 s on 32 vCPUs (AMD EPYC).", "search over packings with the learned potential PET-MAD-S and D3, 19 runs (50 to 78 atoms): 179 to 715 s each on 32 vCPUs (AMD EPYC, Intel Xeon).", "rev-vdW-DF2 relaxation in VASP, with the learned potential PET-MAD-S choosing the steps, 13 runs (58 to 78 atoms): 895 to 2,167 s each on 32 vCPUs (AMD EPYC, Intel Xeon).", "rev-vdW-DF2 relaxation in VASP, with the learned potential PET-MAD-S choosing the steps, 7 runs (30 to 50 atoms): 453 to 1,292 s each on 16 vCPUs (AMD EPYC, Intel Xeon).", "single points in VASP, in rev-vdW-DF2, optB88-vdW, BEEF-vdW, 3 runs (58 to 78 atoms): 611 to 1,583 s each on 32 vCPUs (AMD EPYC).", "single points in VASP, in r²SCAN+rVV10, 6 runs (30 to 78 atoms): 914 to 2,286 s each on 32 vCPUs (AMD EPYC, Intel Xeon).", "single points in VASP, in rev-vdW-DF2, with spin, 3 runs (58 to 78 atoms): 468 to 845 s each on 32 vCPUs (AMD EPYC, Intel Xeon).", "single points in VASP, in rev-vdW-DF2, optB88-vdW, BEEF-vdW, 3 runs (30 to 50 atoms): 2,128 to 2,767 s each on 16 vCPUs (AMD EPYC, Intel Xeon)."]}